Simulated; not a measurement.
{"formula": "Ta2V3Sn", "space_group": "P6_3/mmc", "property": "Bader charges", "method": {"name": "r²SCAN, with Bader's analysis of the density", "program": "our DFT code", "known_error": "In our tests on over 100 crystals, our DFT code's and VASP's mean charges of an element differed by 0.01 e in the median, and by about 0.3 e at most, in perchlorates, where our DFT code's match a calculation with all the electrons."}, "notes": ["A Bader charge is not an oxidation state: in a salt it's usually smaller, and in an alloy it also counts how the atoms share the space.", "Our own script averages the atoms' charges, and gives any maximum of the density on a bond between two like atoms of a non-metal or metalloid to those atoms.", "Electrons between the atoms, as in an electride, count as an atom's unless the density has a maximum there.", "The values leave out spin–orbit coupling."], "values": {"mean_charges_e": {"Ta": 0.38, "V": 0.12, "Sn": -1.12}, "mean_basin_volumes_Å3": {"Ta": 18.1, "V": 13.0, "Sn": 20.8}}, "structure": {"cell": {"a": 5.057, "c": 8.676}, "sites": [["Ta", "4f", "1/3", "2/3", 0.0647], ["V", "6h", 0.8219, 0.6438, 0.25], ["Sn", "2a", 0, 0, 0]], "relaxed_in": "r²SCAN", "starting_structure": "a guess, made by putting other elements into another crystal's structure, and relaxing or resizing it with learned potentials"}, "ground_state": {"method": "r²SCAN", "program": "our DFT code", "energy_above_hull_meV_per_atom": 57, "magnetic_order": "none"}, "run_times": {"this_property": ["Our DFT code, r²SCAN single point with Bader charges (12 atoms, 600 k-points): 35 s on 4 vCPUs (AMD EPYC)."]}}